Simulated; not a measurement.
{"property": "cleavage with guests", "host": "GaAs", "host_structure": "zinc-blende", "plane": "(1 1 0)", "guest": "H between sites", "coverage": "8.8 per nm², which is 2 in 1 of the plane's own cells", "series": ["The cleavage of zinc-blende GaAs on (1 1 0), with guests between sites, 2 in 1 cell", "The cleavage of zinc-blende GaAs on (1 1 0), with H between sites"], "definition": "The guests lie in an ordered sheet at the cut. The work of separation is the energy to part the crystal at a cut, per unit area, and so is the sum of the two new faces' energies. The rigid one moves the two sides apart with no atom relaxed, and the traction is its slope with the opening. The relaxed work's change for each guest is the guest's energy on the new face less that in the crystal, which is the segregation energy in Rice and Wang's theory of embrittlement. A negative one weakens the crystal. The number of guests is fixed, as in a fast fracture, and every cell is neutral. The relaxed work takes them from their lowest form in the crystal to their lowest on a face, and the rigid one parts the crystal as it has relaxed around them. The rigid values are those of one cut. The cut one layer further along, or one that leaves the guests on the other half, can be weaker. Other defects of the same atoms in the crystal, such as a guest on a host atom's site, with that atom pushed out, weren't searched, and may be lower. The z axis is the plane's normal, so a slab's upper face is (1 1 0).", "method": "r²SCAN in VASP 6.6.1 (a patched build), on 14 sites that are 14.0 Å thick, in a cell of 4.01 × 5.67 Å, with about 12.5 Å of vacuum once they're apart. The learned potential PET-MAD ranked the plane's cuts, of which r²SCAN's lowest was taken, and searched the clean faces for a reconstruction in this cell. It then relaxed the guest from a grid over the faces and from just under them, with the second on either face or in a molecule, and from the crystal's empty spheres and bonds near the cut, in 773 relaxations. r²SCAN relaxed the lowest forms, and every value and structure here is DFT's. In the crystal the plane's lattice and the cell's lean were held, and its height relaxed on the coarser mesh, so the traction at no opening isn't quite zero. The guest was given no moment of its own in its relaxations. Proposed forms in which a layer peels off were left out, since in a metastable crystal they begin another phase. So were clean faces on which the search's heat or hard shakes had put an atom on another element's site, or sunk one metal below another, which takes diffusion. The slab's middle, with 2 of its atoms, was held as in the crystal. The rest was relaxed on 18 k-points, and the energy is on 48 k-points, with Gaussian smearing of 0.1 eV and, where its faces differ, a dipole correction. A relaxation had that only if the slab has a gap and its two vacuum levels differ by over 1 eV. The closed cell has the same points in the plane, and its cut was opened by lengthening its third vector, with fewer points along that as it opens. All values are from plane waves to 600 eV and the PAW datasets Ga_h, As_d and H_GW. Stresses were corrected for the basis's Pulay stress. Moments, parallel on each face, were tried on the atoms that lose bonds, in the rigid cut and in any low slab with a gap under 0.6 eV. A magnetic state is given if it's over 4 meV lower, so where moments are just setting in, a traction can be too high by a few per cent of the peak. PBEsol and r²SCAN+rVV10 repeated the key energies, and the traction at r²SCAN's peak, as single points on its structures, strained to their own lattices, but for r²SCAN+rVV10, which is on r²SCAN's. HSE06 repeated the relaxed work on the unstrained structures and 12 k-points, with r²SCAN's change to the finer mesh added. The other functionals had the starting moments of r²SCAN's magnetic states, and tried no others. Bader's charges are from critic2. Neighbours are listed out to 3.00 Å, or to 1.22 times the nearest one's distance if that is more, and gaps are those on the k-mesh. There is no spin–orbit coupling, zero-point motion or temperature.", "known_errors": "Values of this sort haven't been checked against measurements. In a few tests, a finer k-mesh, a thicker slab or single points in a second code, our DFT code, moved a guest's change in the relaxed work by about 0.01 eV, or under 1% of its cell's work. A harder search of 9 random cases moved none by over 0.01 eV. Those forms are included, but a face, or a guest on a site, may have a lower one too. The changes in the rigid work and the traction depend far more on the guest's form, and on how it lies to the cut: with N in AlN, two equally low forms give the first as 0.0 and −1.0 eV. ", "doubts": ["Some of these results are doubtful; see the notes after them."], "change_in_the_relaxed_work_eV_per_guest": {"r2SCAN": -0.67, "PBEsol": -0.54, "r2SCAN+rVV10": -0.65, "HSE06": -0.67}, "agreement_on_that_change": "The methods agree on the sign. They span 0.13 eV, or 21% of their mean size.", "change_in_the_relaxed_work_percent": {"r2SCAN": -65.9, "PBEsol": -55.3, "r2SCAN+rVV10": -53.6, "HSE06": -70.3}, "relaxed_work_of_separation_J_per_m2": {"with_guests": {"r2SCAN": 0.486, "PBEsol": 0.617, "r2SCAN+rVV10": 0.791, "HSE06": 0.397}, "clean": {"r2SCAN": 1.427, "PBEsol": 1.381, "r2SCAN+rVV10": 1.703, "HSE06": 1.339}}, "peak_traction_GPa": {"clean": {"r2SCAN": 16.5, "PBEsol": 15.9, "r2SCAN+rVV10": 17.2}}, "cut": {"bonds_broken_in_the_cell": "2 Ga–As of 2.46 Å", "outermost_atoms": "1 Ga + 1 As on both faces", "gap_between_its_atomic_planes_ang": 2.0}, "perfect_crystal_r2SCAN": {"space_group": "F-43m (216)", "conventional_cell_to_which_the_indices_refer": {"a_ang": 5.67}, "gap_eV": 0.91, "atoms": [{"element": "Ga", "neighbours_ang": "4 As at 2.455", "bader_charge_e": 0.75}, {"element": "As", "neighbours_ang": "4 Ga at 2.455", "bader_charge_e": -0.75}]}, "guest_in_the_crystal_r2SCAN": {"guests": [{"distance_from_the_cut's_middle_ang": 1.12, "neighbours_ang": "1 H at 0.748, 1 Ga at 2.257, 1 Ga at 2.308, 1 As at 2.521, 1 Ga at 2.700, 1 As at 2.818, 1 Ga at 2.822, 1 As at 2.871, 1 As at 2.934, 1 As at 2.973", "bader_charge_e": -0.07}, {"distance_from_the_cut's_middle_ang": 0.99, "neighbours_ang": "1 H at 0.748, 1 Ga at 2.313, 1 Ga at 2.394, 1 As at 2.419, 1 Ga at 2.669, 1 Ga at 2.749, 1 As at 2.830, 2 As at 2.906, 1 As at 2.968", "bader_charge_e": -0.04}], "expansion_along_the_normal_ang": 0.14, "gap_eV": 0.94, "starts_on_the_coarser_mesh": [{"start": "one of the search's", "energy_eV": 0.01, "guests": [{"distance_from_the_cut's_middle_ang": 1.34, "neighbours_ang": "1 H at 0.746, 1 Ga at 2.295, 1 Ga at 2.389, 1 Ga at 2.481, 1 As at 2.612, 1 As at 2.635, 1 As at 2.736, 1 Ga at 2.959"}, {"distance_from_the_cut's_middle_ang": 0.84, "neighbours_ang": "1 H at 0.746, 1 Ga at 2.246, 1 As at 2.555, 2 Ga at 2.576, 1 As at 2.679, 1 Ga at 2.704, 1 As at 2.811, 1 As at 2.988"}]}, {"start": "one of the search's", "energy_eV": 0.26, "guests": [{"distance_from_the_cut's_middle_ang": 0.86, "neighbours_ang": "1 H at 0.745, 1 As at 2.286, 1 As at 2.368, 1 Ga at 2.582, 1 As at 2.594, 1 Ga at 2.724, 1 Ga at 2.806, 1 As at 2.873, 1 Ga at 2.986"}, {"distance_from_the_cut's_middle_ang": 1.21, "neighbours_ang": "1 H at 0.745, 1 As at 2.219, 1 Ga at 2.453, 1 As at 2.521, 1 As at 2.675, 1 As at 2.746, 1 Ga at 2.750, 1 Ga at 2.808"}]}, {"start": "one of the search's", "energy_eV": 0.25, "guests": [{"distance_from_the_cut's_middle_ang": 1.19, "neighbours_ang": "1 H at 0.745, 1 As at 2.284, 1 As at 2.405, 1 Ga at 2.563, 1 As at 2.648, 1 Ga at 2.735, 1 Ga at 2.772, 1 As at 2.816, 1 Ga at 2.983"}, {"distance_from_the_cut's_middle_ang": 0.89, "neighbours_ang": "1 H at 0.745, 1 As at 2.213, 1 As at 2.465, 1 Ga at 2.556, 1 As at 2.710, 1 As at 2.756, 1 Ga at 2.776, 1 Ga at 2.843, 1 Ga at 2.875"}]}, {"start": "a shake of the best", "ended": "as the one given"}], "structure": {"cell_ang": [[4.009, 0.0, 0.0], [0.0, 5.67, 0.0], [-2.005, -2.835, 14.17]], "atoms_ang": ["Ga 2.197 3.119 1.033", "As 0.191 -1.116 0.990", "Ga 4.192 5.940 3.005", "As 2.190 1.684 3.017", "Ga 6.210 8.782 5.016", "As 4.204 4.526 5.011", "Ga 8.201 11.614 7.014", "As 6.199 7.360 7.017", "Ga 10.215 14.447 9.021", "As 8.210 10.189 9.012", "Ga 12.209 17.296 10.997", "As 10.206 13.059 11.033", "Ga 14.224 20.172 13.099", "As 12.218 15.933 13.098", "H 0.220 -3.597 13.020", "H 0.138 -4.330 13.146"]}}, "guest_on_a_face_r2SCAN": {"guests": [{"face": "upper", "height_over_the_host's_outermost_atom_ang": 1.03, "neighbours_ang": "1 As at 1.508", "bader_charge_e": -0.2}, {"face": "upper", "height_over_the_host's_outermost_atom_ang": 1.28, "neighbours_ang": "1 Ga at 1.552", "bader_charge_e": -0.34}], "slab_gap_eV": 1.22, "ionisation_energy_of_the_highest_filled_level_which_may_be_a_surface_state_eV": {"upper_face": 4.95, "lower_face": 5.17}, "starts_on_the_coarser_mesh": [{"start": "one of the search's", "ended": "as the one given"}, {"start": "one of the search's", "energy_eV": 0.0}, {"start": "one of the search's", "energy_eV": 0.32, "guests": [{"face": "upper", "height_over_the_host's_outermost_atom_ang": 3.45, "neighbours_ang": "1 H at 0.741"}, {"face": "upper", "height_over_the_host's_outermost_atom_ang": 4.06, "neighbours_ang": "1 H at 0.741"}]}, {"start": "one of the search's", "energy_eV": 0.32, "guests": [{"face": "upper", "height_over_the_host's_outermost_atom_ang": 8.13, "neighbours_ang": "1 H at 0.741"}, {"face": "upper", "height_over_the_host's_outermost_atom_ang": 7.75, "neighbours_ang": "1 H at 0.741"}]}, {"start": "a shake of the best", "energy_eV": 0.0}], "structure": {"cell_ang": [[4.009, 0.0, 0.0], [0.0, 5.67, 0.0], [0.0, 0.0, 24.5]], "atoms_ang": ["Ga 2.004 3.245 6.690", "As -0.001 -1.241 6.014", "Ga 4.008 5.652 8.168", "As 2.004 1.408 8.269", "Ga 6.013 8.523 10.279", "As 4.008 4.277 10.237", "Ga 8.018 11.340 12.264", "As 6.013 7.088 12.264", "Ga 10.022 14.168 14.272", "As 8.018 9.918 14.262", "Ga 12.027 17.029 16.243", "As 10.022 12.765 16.283", "Ga 14.032 19.760 18.353", "As 12.027 15.498 18.162", "H -0.001 5.042 19.385", "H 2.004 1.873 19.634"]}}, "clean_slab_r2SCAN": {"slab_gap_eV": 1.06, "ionisation_energy_of_the_highest_filled_level_which_may_be_a_surface_state_eV": 5.15, "largest_move_from_the_crystal's_sites_ang": 0.6}, "rigid_opening_clean_r2SCAN": {"columns": ["opening_ang", "energy_J_per_m2", "traction_GPa", "gap_eV"], "rows": ["0 | 0.0 | -0.01 | 0.91", "0.25 | 0.167 | 11.7 | 0.74", "0.45 | 0.448 | 15.7 | 0.64", "0.65 | 0.773 | 16.5 | 0.55", "0.9 | 1.175 | 15.3 | 0.42", "1.4 | 1.806 | 9.79 | 0.28", "2.2 | 2.286 | 3.16 | 0.28", "apart | 2.495 | – | 0.27"]}, "notes_on_the_results": {"doubts": ["The parted crystal is nearly as low as the guests' form in the crystal, or lower. So that form is probably only metastable, and a crack with the guests on its faces, which wasn't searched, may lie lower."]}, "run_times": ["r²SCAN relaxation of the crystal, in VASP (2 atoms): 220 s on 16 vCPUs (AMD EPYC).", "a search of cuts and their faces on the learned potential PET-MAD (14 atoms): 139 s on 16 vCPUs (AMD EPYC).", "r²SCAN relaxation of a slab, in VASP, 6 runs (14 to 16 atoms): 270 to 5,718 s each on 16 vCPUs (AMD EPYC, Intel Xeon).", "r²SCAN relaxation of a slab, from a shake, in VASP, 2 runs (14 to 16 atoms): 1,820 to 2,024 s each on 16 vCPUs (AMD EPYC).", "a search of faces in a wider cell on the learned potential PET-MAD (14 atoms): 148 s on 16 vCPUs (AMD EPYC).", "a search of a guest's sites on the learned potential PET-MAD (14 atoms): 202 s on 16 vCPUs (Intel Xeon).", "r²SCAN single point of the closed cell, in VASP, 5 runs (14 to 16 atoms): 127 to 1,031 s each on 16 vCPUs (AMD EPYC, Intel Xeon).", "r²SCAN single point of a slab, in VASP, 6 runs (14 to 16 atoms): 266 to 5,914 s each on 16 vCPUs (AMD EPYC, Intel Xeon).", "r²SCAN single point of a partly opened cut, in VASP, 13 runs (14 to 16 atoms): 299 to 1,160 s each on 16 vCPUs (AMD EPYC, Intel Xeon).", "PBEsol relaxation of the crystal, in VASP (2 atoms): 32 s on 16 vCPUs (AMD EPYC).", "PBEsol single point of the closed cell, in VASP, 2 runs (14 to 16 atoms): 77 to 133 s each on 16 vCPUs (AMD EPYC).", "PBEsol single point of a slab, in VASP, 4 runs (14 to 16 atoms): 143 to 369 s each on 16 vCPUs (AMD EPYC, Intel Xeon).", "PBEsol single point of a partly opened cut, in VASP, 2 runs (14 to 16 atoms): 87 to 347 s each on 16 vCPUs (AMD EPYC, Intel Xeon).", "r²SCAN+rVV10 single point of the closed cell, in VASP, 2 runs (14 to 16 atoms): 334 to 782 s each on 16 vCPUs (AMD EPYC, Intel Xeon).", "r²SCAN+rVV10 single point of a slab, in VASP, 4 runs (14 to 16 atoms): 674 to 2,173 s each on 16 vCPUs (AMD EPYC, Intel Xeon).", "r²SCAN+rVV10 single point of a partly opened cut, in VASP, 2 runs (14 to 16 atoms): 476 to 1,059 s each on 16 vCPUs (AMD EPYC, Intel Xeon).", "HSE06 single point of the closed cell, in VASP, 2 runs (14 to 16 atoms): 1,405 to 1,556 s each on 32 vCPUs (AMD EPYC, Intel Xeon).", "HSE06 single point of a slab, in VASP, 2 runs (14 to 16 atoms): 1,483 to 4,136 s each on 32 vCPUs (AMD EPYC).", "a search of a guest's sites in the crystal on the learned potential PET-MAD (14 atoms): 146 s on 16 vCPUs (Intel Xeon).", "r²SCAN relaxation of the crystal with its guest, in VASP, 3 runs (16 atoms): 456 to 1,357 s each on 16 vCPUs (AMD EPYC, Intel Xeon).", "r²SCAN relaxation of the crystal with its guest, from a shake, in VASP (16 atoms): 3,110 s on 16 vCPUs (AMD EPYC)."]}